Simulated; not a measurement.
{"subject": "Segregation of H to the Σ11 (113)[1-10] symmetric tilt boundary of Cu (fcc)", "series": ["Guests at the Σ11 (113)[1-10] symmetric tilt boundary of Cu (fcc), in which the guest changes", "H at the grain boundaries of Cu (fcc), in which the boundary changes", "H at the Σ11 (113)[1-10] symmetric tilt boundary of fcc metals, in which the host changes"], "method": "Plane-wave PAW r²SCAN, at a cutoff of 510 eV, with no spin–orbit coupling, zero-point energy or entropy. The periodic cell has 176 sites and one guest for every 0.85 nm² of the boundary, 9.8 Å from its images. Its size is fixed, and its second boundary, whose atoms are held, is 12.0 Å away. The learned potential PET-MAD proposed forms at the boundary from 47 starts. r²SCAN relaxed 7 of those forms, mostly the likeliest to be lowest. The perfect crystal, in a cell of 108 sites, was searched likewise. The starts had the guest both on sites and in holes, and an atom that it replaces goes to the perfect crystal. A guest beside a vacancy wasn't tried, and a large one may lie lower there. Relaxations ran to 0.015 eV/Å, looser than the program's default, on 4 k-points with a Gaussian smearing of 0.25 eV. Each energy is a single point on 30 k-points, at a smearing of 0.15 eV, with a search for lower electronic states, extrapolated to no smearing. In those the program solves a few k-points and interpolates to the rest, which isn't its default, and the search's trials take a coarser mesh. The other cells' meshes are about as dense. The other methods are such single points on r²SCAN's lowest structures, scaled to their own volume of Cu: PBEsol (480 eV, lengths × 0.9964) and RPBE (480 eV, lengths × 1.0269). Neighbours are an element's atoms up to 1.25 times as far as its nearest. A segregation energy is a form's energy less that of the guest's lowest form in the perfect crystal, so a negative one means that the boundary binds it. Whether the guest would dissolve or precipitate isn't tested.", "known_errors": "In our tests on 14 cases in metals, twice the area moved the lowest segregation energy by 0.04 eV on average (6% of the mean size, and at most 0.20 eV), and the change in the work of separation by 0.05 eV on average (5% of the mean size, and at most 0.39 eV). Harder searches on other potentials found a form over 0.05 eV lower, in the bulk or at the boundary, in none of 40 random cases, and on the faces in 1 of 40.", "lab_check": "This sort missed its lab check, of segregation energies in metals. Differences between guests' enthalpies in one metal were off by 0.43 eV, or 139% of their measured size. The median of three of our higher-energy boundaries stood for a polycrystal. Ours is the lowest site's energy at 0 K, while a measurement is made hot, and averages over many sites.", "clean_boundary": {"method": "r²SCAN", "crystal": "fcc", "sigma": 11, "disorientation_deg": 50.48, "energy_J_m2": 0.348, "excess_volume_A": 0.14, "work_of_separation_J_m2": 3.36, "roomiest_hole_radius_A": 1.92, "roomiest_hole_radius_in_the_bulk_A": 1.79, "repeat_in_coincidence_cells": 1, "found_by": "A search of 2,376 trials on interatomic potentials, ranked by the learned PET-MAD, varied the grains' slide, the boundary's number of atoms and its repeat, at the crystal's composition. r²SCAN relaxed the lowest candidates, and this is the lowest of those that ended soundly, or the simplest that ties with it."}, "in_the_perfect_crystal": [{"form": "interstitial", "r²SCAN": {"nearest_site_of_the_clean_cell_A": 1.79, "guest_to_neighbours_A": {"Cu": [1.83, 1.83, 1.83, 1.83, 1.83, 1.83]}, "guest_Voronoi_volume_A3": 6.1, "largest_move_of_the_host_A": 0.04, "guest_Bader_charge_e": -0.28}}, {"form": "interstitial", "r²SCAN": {"nearest_site_of_the_clean_cell_A": 1.55, "guest_to_neighbours_A": {"Cu": [1.64, 1.64, 1.64, 1.64]}, "guest_Voronoi_volume_A3": 7.0, "largest_move_of_the_host_A": 0.09, "guest_Bader_charge_e": -0.3, "above_the_lowest_eV": 0.21}}], "at_the_boundary": [{"form": "interstitial, on the plane", "such_places_per_nm2": 9.43, "r²SCAN": {"nearest_site_of_the_clean_cell_A": 1.7, "guest_to_neighbours_A": {"Cu": [1.78, 1.78, 1.79, 1.79, 1.79]}, "guest_Voronoi_volume_A3": 7.0, "largest_move_of_the_host_A": 0.08, "guest_Bader_charge_e": -0.28, "segregation_energy_eV": -0.11}}, {"form": "interstitial, 0.6 Å from the plane", "such_places_per_nm2": 18.87, "r²SCAN": {"nearest_site_of_the_clean_cell_A": 1.73, "guest_to_neighbours_A": {"Cu": [1.76, 1.83, 1.83, 1.84, 1.84]}, "guest_Voronoi_volume_A3": 7.0, "largest_move_of_the_host_A": 0.06, "guest_Bader_charge_e": -0.26, "segregation_energy_eV": -0.1}}, {"form": "interstitial, on the plane", "such_places_per_nm2": 9.43, "r²SCAN": {"nearest_site_of_the_clean_cell_A": 1.87, "guest_to_neighbours_A": {"Cu": [1.87, 1.88, 1.91, 1.98, 1.98, 2.02]}, "guest_Voronoi_volume_A3": 7.1, "largest_move_of_the_host_A": 0.07, "guest_Bader_charge_e": -0.23, "segregation_energy_eV": -0.05}}, {"form": "interstitial, 1.6 Å from the plane", "such_places_per_nm2": 18.87, "r²SCAN": {"nearest_site_of_the_clean_cell_A": 1.75, "guest_to_neighbours_A": {"Cu": [1.82, 1.82, 1.82, 1.82, 1.83, 1.91]}, "guest_Voronoi_volume_A3": 6.2, "largest_move_of_the_host_A": 0.07, "guest_Bader_charge_e": -0.28, "segregation_energy_eV": -0.01}}, {"form": "interstitial, 2.8 Å from the plane", "such_places_per_nm2": 18.87, "r²SCAN": {"nearest_site_of_the_clean_cell_A": 1.74, "guest_to_neighbours_A": {"Cu": [1.79, 1.83, 1.83, 1.83, 1.84, 1.84]}, "guest_Voronoi_volume_A3": 6.1, "largest_move_of_the_host_A": 0.06, "guest_Bader_charge_e": -0.28, "segregation_energy_eV": 0.0}}, {"form": "interstitial, 1.3 Å from the plane", "such_places_per_nm2": 18.87, "r²SCAN": {"nearest_site_of_the_clean_cell_A": 1.52, "guest_to_neighbours_A": {"Cu": [1.64, 1.64, 1.66, 1.67]}, "guest_Voronoi_volume_A3": 7.2, "largest_move_of_the_host_A": 0.13, "guest_Bader_charge_e": -0.31, "segregation_energy_eV": 0.07}}], "lowest_form": {"segregation_energy_eV": {"r²SCAN": -0.11, "PBEsol": -0.1, "RPBE": -0.08}, "agreement": "The methods agree on the sign. In r²SCAN, PBEsol and RPBE the boundary binds the guest. They span 0.03 eV, or 27% of the largest."}, "cohesion": {"method": "The cell is parted at the weakest cut that was found for the clean boundary (others may be as weak) by 13 Å of vacuum, with a dipole correction, and relaxed. The change in the work of separation is the guest's energy on the faces less that in its lowest form at the boundary (Rice and Wang's measure), so a positive one strengthens it and a negative one embrittles it. This is ideal brittle parting, with no plasticity, and it matters only as far as the guest gathers there. r²SCAN relaxed 5 of the potential's forms on the faces.", "lab_check": "This sort passed its lab check, of the sign of a guest's effect on cohesion in metals. Most of those measurements are loose, and the size of the change is unchecked.", "with_the_guest_in_its_lowest_form_on_or_just_under_either_face": {"form": "added, 0.7 Å beyond the outermost plane of a face", "r²SCAN": {"guest_to_neighbours_A": {"Cu": [1.7, 1.7, 1.8]}, "largest_move_of_the_host_A": 0.1, "guest_Bader_charge_e": -0.31, "change_in_work_function_eV": 0.03, "segregation_energy_eV": -0.78}, "change_in_work_of_separation_eV_per_guest": {"r²SCAN": -0.67, "PBEsol": -0.58, "RPBE": -0.57}, "at_this_coverage": {"r²SCAN": {"J_m2": -0.13, "percent_of_the_clean_work": -3.8}}, "agreement": "The methods agree on the sign. In r²SCAN, PBEsol and RPBE it lowers the work of separation of the boundary. They span 0.10 eV, or 15% of the largest."}, "with_the_guest_left_where_that_cut_finds_it": {"form": "added, 0.7 Å beyond the outermost plane of a face", "r²SCAN": {"guest_to_neighbours_A": {"Cu": [1.7, 1.7, 1.8]}, "largest_move_of_the_host_A": 0.1, "guest_Bader_charge_e": -0.31, "change_in_work_function_eV": 0.03, "segregation_energy_eV": -0.78}, "change_in_work_of_separation_eV_per_guest": {"r²SCAN": -0.67, "PBEsol": -0.58, "RPBE": -0.57}, "at_this_coverage": {"r²SCAN": {"J_m2": -0.13, "percent_of_the_clean_work": -3.8}}, "agreement": "The methods agree on the sign. In r²SCAN, PBEsol and RPBE it lowers the work of this parting, which isn't the easiest. They span 0.10 eV, or 15% of the largest."}}, "structure": {"about": "The lowest form at the boundary, relaxed in r²SCAN, in Å, from the guest outwards. The boundary is normal to z.", "cell": [[5.057, -8.386, 0.0], [5.057, 8.386, 0.0], [0.0, 0.0, 24.006]], "atoms": "H 0.00 0.00 0.00; Cu 0.00 -1.78 0.00; Cu 1.29 0.21 -1.22; Cu 1.30 0.21 1.21; Cu -1.30 0.21 1.21; Cu -1.30 0.21 -1.21; Cu 1.27 2.51 0.00; Cu -1.27 2.52 0.00; Cu 0.00 2.14 2.21; Cu -2.54 -1.73 0.00; Cu -0.01 2.14 -2.22; Cu 2.55 -1.73 0.00; Cu 1.26 -2.08 2.22; Cu 1.26 -2.08 -2.22; Cu -1.27 -2.08 2.22; Cu -1.27 -2.08 -2.22; Cu -0.01 -0.16 3.34; Cu -0.01 -0.17 -3.34; Cu 2.52 2.13 -2.21; Cu 2.53 2.13 2.21; Cu -2.53 2.13 2.21; Cu 3.79 0.20 -1.20; Cu -2.54 2.13 -2.21; Cu 3.80 0.20 1.19; Cu -3.80 0.21 1.20; Cu -3.81 0.21 -1.20; Cu 0.00 -4.00 1.20; Cu -0.01 -4.00 -1.20; Cu 2.52 -0.17 -3.34; Cu 2.52 -0.16 3.33; Cu -2.54 -0.16 3.33; Cu -2.54 -0.16 -3.33; Cu 0.00 4.41 1.20; Cu 0.00 4.41 -1.20; Cu 3.79 -2.07 -2.21; Cu 3.79 -2.07 2.21; Cu -3.79 -2.07 2.21; Cu -3.80 -2.07 -2.21; Cu 2.52 -3.98 -1.20; Cu 2.52 -3.98 1.20; Cu -2.52 -3.98 1.20; Cu -2.53 -3.98 -1.20; Cu 1.26 1.75 4.38; Cu 1.25 1.75 -4.38; Cu -1.28 1.75 4.38; Cu -1.28 1.75 -4.38; Cu -0.01 -2.45 4.38; Cu -0.01 -2.45 -4.38; Cu 1.26 4.03 -3.33; Cu 1.26 4.03 3.33; Cu -1.27 4.03 3.33; Cu -1.28 4.03 -3.33; Cu 2.52 -2.44 4.38; Cu 2.52 -2.45 -4.38; Cu -2.54 -2.44 4.38; Cu -2.54 -2.44 -4.38; Cu 1.26 -4.36 3.33; Cu 1.25 -4.36 -3.34; Cu -1.27 -4.36 3.33; Cu -1.27 -4.36 -3.34; Cu 1.25 -0.54 5.48; Cu 1.25 -0.54 -5.48; Cu -1.28 -0.54 5.48; Cu -1.28 -0.54 -5.48; Cu 3.78 1.75 4.38; Cu 3.78 1.75 -4.38; Cu 1.26 -5.91 0.00; Cu -1.26 -5.92 0.00; Cu -3.80 1.75 4.38; Cu -3.81 1.75 -4.38; Cu -0.01 3.65 5.47; Cu -0.01 3.65 -5.47; Cu 0.00 -6.26 2.21; Cu -0.01 -6.26 -2.21; Cu -0.02 1.36 6.53; Cu 0.00 6.67 0.00; Cu -0.02 1.36 -6.53; Cu 3.78 -0.55 5.48; Cu 3.78 -0.54 -5.48; Cu -3.81 -0.54 5.48; Cu -3.81 -0.54 -5.48; Cu 2.51 3.65 -5.48; Cu 2.52 3.65 5.48; Cu -2.54 3.65 5.48; Cu -2.54 3.65 -5.48; Cu 2.51 1.36 6.53; Cu 2.51 1.36 -6.54; Cu -2.55 1.36 6.53; Cu -2.55 1.36 -6.54; Cu 1.25 -2.83 6.53; Cu 1.25 -2.83 -6.54; Cu -1.28 -2.83 6.53; Cu -1.28 -2.83 -6.54; Cu -0.01 -4.74 5.48; Cu -0.01 -4.74 -5.48; Cu -0.01 5.94 4.38; Cu -0.01 5.94 -4.38; Cu -0.02 -0.93 7.63; Cu -0.02 -0.93 -7.63; Cu 2.51 -0.93 7.63; Cu 2.51 -0.93 -7.63; Cu -2.55 -0.93 7.63; Cu -2.55 -0.93 -7.63; Cu 1.24 3.26 7.63; Cu 1.24 3.26 -7.63; Cu -1.28 3.26 7.63; Cu -1.29 3.26 -7.63; Cu 1.25 5.55 6.53; Cu 1.24 5.55 -6.54; Cu -1.28 5.55 6.53; Cu -1.28 5.55 -6.54; Cu 1.24 0.98 8.68; Cu 1.24 0.98 -8.68; Cu -1.29 0.98 8.68; Cu -1.29 0.98 -8.68; Cu -0.01 8.22 3.33; Cu -0.01 8.22 -3.33; Cu -0.02 -3.21 8.68; Cu -0.03 -3.21 -8.68; Cu 1.24 -5.12 7.63; Cu 1.24 -5.12 -7.63; Cu -1.29 -5.12 7.63; Cu -1.29 -5.12 -7.63; Cu 3.77 0.98 8.68; Cu 3.77 0.98 -8.68; Cu -3.82 0.98 8.68; Cu -3.82 0.98 -8.68; Cu 2.50 -3.21 8.68; Cu 2.50 -3.21 -8.68; Cu -0.02 -7.02 6.54; Cu -0.02 -7.02 -6.54; Cu -2.55 -3.21 8.68; Cu -2.55 -3.21 -8.68; Cu 1.24 -1.31 9.80; Cu 1.24 -1.31 -9.80; Cu -1.29 -1.31 9.80; Cu -1.29 -1.31 -9.80; Cu -0.02 5.17 8.68; Cu -0.02 5.17 -8.68; Cu -0.03 2.88 9.80; Cu -0.03 2.88 -9.80; Cu 2.50 2.88 9.80; Cu 2.50 2.88 -9.80; Cu -2.56 2.88 9.80; Cu -2.56 2.88 -9.80; Cu 3.76 -1.31 9.80; Cu 3.77 -1.31 -9.80; Cu -3.82 -1.31 9.80; Cu -3.82 -1.31 -9.80; Cu -0.02 7.46 7.63; Cu -0.02 7.46 -7.63; Cu -0.03 0.61 10.81; Cu -0.03 0.61 -10.81; Cu 2.50 0.61 10.81; Cu 2.50 0.61 -10.81; Cu -2.56 0.61 10.81; Cu -2.56 0.61 -10.81; Cu -0.03 -5.50 9.80; Cu -0.03 -5.50 -9.80; Cu 1.23 -3.58 10.81; Cu 1.23 -3.58 -10.81; Cu -1.29 -3.58 10.81; Cu -1.29 -3.58 -10.81; Cu 1.23 4.80 10.81; Cu 1.23 4.80 -10.81; Cu -1.29 4.80 10.81; Cu -1.29 4.80 -10.81; Cu -0.03 -1.67 12.00; Cu 1.23 2.53 12.00; Cu -1.29 2.53 12.00; Cu 2.50 -1.67 12.00; Cu -2.56 -1.67 12.00; Cu -0.03 -7.78 10.81; Cu -0.03 -7.78 -10.81; Cu 1.23 -5.86 12.00; Cu -1.29 -5.86 12.00; Cu -0.03 6.72 12.00"}, "run_times": ["relaxations with the learned potential PET-MAD, which propose the guest's sites, 3 runs (108 to 176 atoms): 102 to 238 s each on 16 vCPUs (AMD EPYC).", "r²SCAN relaxation, 4 runs (108 to 109 atoms): 88 to 108 s each on 8 vCPUs (AMD EPYC).", "r²SCAN single point, with a search for lower electronic states, in the DFT code, 6 runs (108 to 177 atoms): 36 to 79 s each on one H200.", "r²SCAN single point, with a search for lower electronic states, in the DFT code, 2 runs (109 atoms): 390 to 593 s each on 16 vCPUs (AMD EPYC, Intel Xeon).", "PBEsol stresses of the perfect crystal, for its lattice, in the DFT code (1 atoms): 4 s on 16 vCPUs (AMD EPYC).", "PBEsol single point, with a search for lower electronic states, in the DFT code, 6 runs (108 to 177 atoms): 22 to 39 s each on one H200.", "RPBE stresses of the perfect crystal, for its lattice, in the DFT code (1 atoms): 5 s on 16 vCPUs (AMD EPYC).", "RPBE single point, with a search for lower electronic states, in the DFT code, 2 runs (109 to 176 atoms): 28 to 84 s each on one H200.", "RPBE single point, with a search for lower electronic states, in the DFT code, 5 runs (108 to 177 atoms): 30 to 45 s each on one H100.", "r²SCAN relaxation, 6 runs (176 to 177 atoms): 11 to 21 s each on one H100.", "r²SCAN relaxation, 10 runs (176 to 177 atoms): 10 to 28 s each on one H200.", "r²SCAN single point, with a search for lower electronic states, in the DFT code, 5 runs (176 to 177 atoms): 67 to 85 s each on one H100.", "PBEsol single point, with a search for lower electronic states, in the DFT code (177 atoms): 41 s on one H100."]}